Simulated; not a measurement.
{"series": "Reactions with SiH2Cl2 in the gas: silylation, by its H–SiHCl2, at a precursor's dmap", "what_changes": "the precursor, which may be a fragment of one or the product of its earlier exchanges, and may never have been made", "about": "These values are gathered from the members' own records, and the series may have further members that aren't given here. A pair of members is compared in the methods that have both. The methods disagree on it if two put it in opposite orders, each by more than any stated margin, and it's otherwise too close to tell if one is within that margin. Signs are counted likewise. A percentage is null where the mean size is within the margin. Agreement between methods doesn't show that they're right.", "quantities": [{"quantity": "the reaction's enthalpy at 298 K, in kJ/mol", "methods_and_checks": ["Single points in def2-TZVPD in PySCF, on ωB97X-D3(BJ) structures (or in a few cases ωB97X-V's) that the learned potential OrbMol-v2 proposed, with harmonic thermal terms. Each is one reaction of free molecules in the gas, which was listed by rule, and the pair may react faster in another way. Against measurements on small molecules, ωB97M-V missed three of our five marks. Its reaction enthalpies are off by 7 kJ/mol on average (8%) in 27 cases with no transition metal, which passed, and by 20 (24%) in 14 with one, which missed. Its 16 rates of abstraction are off threefold on average, which passed. Its 12 other rates are off twentyfold, and their changes between like cases by 106%, which missed. The worst are its only two of transition metals: Ti(NMe2)4 with NH3 is ten million times too slow, for no known reason, and Fe(CO)4 with H2, which changes spin, 20,000 times too fast. Its 20 activation energies are off by 7 kJ/mol (42%), which missed. In that order CCSD(T), which lacks that Ti case, is off by 6%, 16%, elevenfold, eightfold and 21%. Four more cases have no calculated rate. Nearly all the rates are of silanes and germanes, and none is of Mo, W, Ru, Rh or Ir, nor of an exchange between centres, a silylation, an addition to an oxo or a transfer of O."], "members": [{"member": "Cu(dmap)2 + SiH2Cl2 → Cu(SiHCl2)(dmap) + Hdmap (dmap is 1-dimethylamino-2-propoxide, C5H12NO)", "ωB97M-V": 89.6, "PW6B95-D3(BJ)": 81.1, "PBE0-D3(BJ)": 73.1, "r²SCAN-D4": 84.4}, {"member": "Ni(dmap)2 + SiH2Cl2 → Ni(SiHCl2)(dmap) + Hdmap (dmap is 1-dimethylamino-2-propoxide, C5H12NO) (Ni(SiHCl2)(dmap) as a triplet)", "note": "Its own record has doubts.", "ωB97M-V": 121.6, "PW6B95-D3(BJ)": 114.9, "PBE0-D3(BJ)": 98.1, "r²SCAN-D4": 129.7}], "agreement": {"margin": 4.0, "all methods": {"on_each_member's_sign": {"agree": 2, "disagree": 0}, "on_each_pair's_order": {"agree": 1, "disagree": 0}}, "PW6B95-D3(BJ) against ωB97M-V": {"on_each_member's_sign": {"agree": 2, "disagree": 0}, "on_each_pair's_order": {"agree": 1, "disagree": 0}, "mean_difference": -7.6, "mean_absolute_difference_as_percent_of_the_mean_size": 7.2, "mean_absolute_difference_in_changes_between_members_as_percent_of_their_mean_size": 5.6}, "PBE0-D3(BJ) against ωB97M-V": {"on_each_member's_sign": {"agree": 2, "disagree": 0}, "on_each_pair's_order": {"agree": 1, "disagree": 0}, "mean_difference": -20.0, "mean_absolute_difference_as_percent_of_the_mean_size": 18.9, "mean_absolute_difference_in_changes_between_members_as_percent_of_their_mean_size": 21.9}, "r²SCAN-D4 against ωB97M-V": {"on_each_member's_sign": {"agree": 2, "disagree": 0}, "on_each_pair's_order": {"agree": 1, "disagree": 0}, "mean_difference": 1.45, "mean_absolute_difference_as_percent_of_the_mean_size": 6.3, "mean_absolute_difference_in_changes_between_members_as_percent_of_their_mean_size": 41.6}}}, {"quantity": "the enthalpy of the fastest path's highest saddle over the free reactants at 298 K, in kJ/mol", "methods_and_checks": ["Single points in def2-TZVPD in PySCF, on ωB97X-D3(BJ) structures (or in a few cases ωB97X-V's) that the learned potential OrbMol-v2 proposed, with harmonic thermal terms. Each is one reaction of free molecules in the gas, which was listed by rule, and the pair may react faster in another way. Against measurements on small molecules, ωB97M-V missed three of our five marks. Its reaction enthalpies are off by 7 kJ/mol on average (8%) in 27 cases with no transition metal, which passed, and by 20 (24%) in 14 with one, which missed. Its 16 rates of abstraction are off threefold on average, which passed. Its 12 other rates are off twentyfold, and their changes between like cases by 106%, which missed. The worst are its only two of transition metals: Ti(NMe2)4 with NH3 is ten million times too slow, for no known reason, and Fe(CO)4 with H2, which changes spin, 20,000 times too fast. Its 20 activation energies are off by 7 kJ/mol (42%), which missed. In that order CCSD(T), which lacks that Ti case, is off by 6%, 16%, elevenfold, eightfold and 21%. Four more cases have no calculated rate. Nearly all the rates are of silanes and germanes, and none is of Mo, W, Ru, Rh or Ir, nor of an exchange between centres, a silylation, an addition to an oxo or a transfer of O."], "members": [{"member": "Cu(dmap)2 + SiH2Cl2 → Cu(SiHCl2)(dmap) + Hdmap (dmap is 1-dimethylamino-2-propoxide, C5H12NO)", "ωB97M-V": 47.4, "PW6B95-D3(BJ)": 38.0, "PBE0-D3(BJ)": 36.1, "r²SCAN-D4": 52.6}, {"member": "Ni(dmap)2 + SiH2Cl2 → Ni(SiHCl2)(dmap) + Hdmap (dmap is 1-dimethylamino-2-propoxide, C5H12NO) (Ni(SiHCl2)(dmap) as a triplet)", "note": "Its own record has doubts.", "ωB97M-V": 47.9, "PW6B95-D3(BJ)": 43.8, "PBE0-D3(BJ)": 34.0, "r²SCAN-D4": 70.1}], "agreement": {"margin": 4.0, "all methods": {"on_each_member's_sign": {"agree": 2, "disagree": 0}, "on_each_pair's_order": {"agree": 0, "disagree": 0, "too_close_to_tell": 1}}, "PW6B95-D3(BJ) against ωB97M-V": {"on_each_member's_sign": {"agree": 2, "disagree": 0}, "on_each_pair's_order": {"agree": 0, "disagree": 0, "too_close_to_tell": 1}, "mean_difference": -6.75, "mean_absolute_difference_as_percent_of_the_mean_size": 14.2, "mean_absolute_difference_in_changes_between_members_as_percent_of_their_mean_size": null}, "PBE0-D3(BJ) against ωB97M-V": {"on_each_member's_sign": {"agree": 2, "disagree": 0}, "on_each_pair's_order": {"agree": 0, "disagree": 0, "too_close_to_tell": 1}, "mean_difference": -12.6, "mean_absolute_difference_as_percent_of_the_mean_size": 26.4, "mean_absolute_difference_in_changes_between_members_as_percent_of_their_mean_size": null}, "r²SCAN-D4 against ωB97M-V": {"on_each_member's_sign": {"agree": 2, "disagree": 0}, "on_each_pair's_order": {"agree": 0, "disagree": 0, "too_close_to_tell": 1}, "mean_difference": 13.7, "mean_absolute_difference_as_percent_of_the_mean_size": 28.8, "mean_absolute_difference_in_changes_between_members_as_percent_of_their_mean_size": null}}}]}